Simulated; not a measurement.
{"what": "One Br atom of 25 eV hits fluorinated monoclinic HfO₂(-111), with 18.3 F per nm², along the normal, as an ion from a plasma would", "aimed_at": "point 1 of an evenly scattered sequence", "series": "Other records change one of the energy, the projectile, the angle, the aim and the surface.", "method": "Born–Oppenheimer dynamics on r²SCAN forces from plane-wave PAW DFT in VASP, at a cutoff of 400 eV, with the PAW files F_GW_new, Hf_sv_GW, O_GW_new and Br_GW, the Γ point, Gaussian smearing of 0.08 eV and no dipole correction. Our script moved the atoms by velocity Verlet, with a varying time step. The slab was relaxed in r²SCAN, to forces of 0.04 eV/Å, and starts at rest, with no thermal or zero-point motion. The Br arrives as a neutral atom with 25 eV far from the surface, and stands for an ion that has been neutralised on its way in. It starts spin-polarised, and the total spin is free to change. The atoms at the slab's back are on weak springs, with friction and a mass of at least 16 daltons, so that they take up the shock as a deep solid would. Atoms over 4.6 Å to the side of the first contact have a weaker friction, which takes up what would have spread sideways, unless the projectile has touched them or they're off their sites. Spin-polarised states are tried as atoms come loose. They're also tried every 70 steps while a bond is broken. From 311 fs on, up to 32 more trials come every four steps while a recoil of B, C, N, O, S, Se, Mo or W that has been torn from its bonds has no moment, or has come back with a high spin (when a lower one is tried), and up to 20 of them every ten steps while a bond is broken and there's no spin. A torn recoil counts as loose. If a trial's state is lower, and the atom or group that gains the moment is loose, that gets the difference back as motion, having been pulled back by too high a state. Otherwise the difference is lost. Whatever comes clear of the slab is taken out of the cell, and its energy is corrected for the rest of its way by calculating it and the slab apart. The run ends 60 fs after the last atom had 1 eV or was on its way out, or at a limit of time or steps. It goes on for up to 510 fs after the hardest collision while a halogen, or a projectile heavier than He, is driven in and most of the energy is potential, since it may then rebound. If a bond has changed, an atom other than H is over 2 Å from its place, or the slab has gained or lost an atom, it's then relaxed with its back held, which is a sudden quench.", "surface": "The slab was cut from the bulk crystal, with 3 trilayers, of which the lowest is held. Some of the top layer's O were each exchanged for two F, at places that were sought with the learned potential PET-MAD and ranked in r²SCAN+rVV10. That layer is an oxyfluoride, with about a quarter of the F below the surface. Its back has the same ending, which is held too. The cell is Hf₃₆O₄₈F₄₈, over 131 Å², and 10.8 Å thick. Here only 45 atoms count as its back, and the rest are free.", "known_errors": "This is one trajectory, and no yield or mean. The first collision changes smoothly with the aim and the energy, but what leaves and what damage stays can change wholly with a shift of a few tenths of an Å, as a real surface's vibrations would bring. The surface is undamaged, where one under a plasma is soon disordered. The electrons stay in their ground state, so an ion's neutralisation energy and any heating of the electrons are left out. Along the part of its path that lies no more than 1 Å outside the slab, Lindhard and Scharff's formula puts the projectile's loss to them at 2.2 eV (9% of its energy), which is only a rough guide for so slow an atom, and ignores the slab's gap, which should lessen it. The usual cells' sizes and frictions were tested with the learned potential NEP89 and a ZBL repulsion, on 780 impacts of Ar at 25 to 75 eV on 13 surfaces, against cells of about 800 to 1,500 atoms, which for the amorphous ones were wider but no deeper. The projectile's fate was the same in 97%, and the energy that it kept differed by a mean 0.4% of the impact's. Where either cell lost an atom off its top, both lost as many in about 70%. The counts of broken bonds differed by 28% of their mean. This sort of impact hasn't been checked against measurements.", "depths": "Depths count down from the host's top, which is the highest atom of its own elements in the slab at rest, outside any loose molecule, and are negative above that. Bonds are judged by distance.", "first_atoms_near_the_line_of_flight_in_r²SCAN": [{"atom": "F", "depth_Å": -0.96, "off_the_line_by_Å": 1.14, "bonded_to": "2 Hf", "its_shortest_bond_Å": 2.0, "Bader_charge_e": -0.71}, {"atom": "Hf", "depth_Å": 0.48, "off_the_line_by_Å": 1.3, "bonded_to": "3 O and 4 F", "its_shortest_bond_Å": 1.96, "Bader_charge_e": 2.69}, {"atom": "O", "depth_Å": 0.09, "off_the_line_by_Å": 1.92, "bonded_to": "3 Hf", "its_shortest_bond_Å": 1.96, "Bader_charge_e": -1.25}, {"atom": "F", "depth_Å": 1.08, "off_the_line_by_Å": 0.93, "bonded_to": "3 Hf", "its_shortest_bond_Å": 2.13, "Bader_charge_e": -0.78}], "outcome_in_r²SCAN": "The Br is reflected, and keeps 1.57 eV (6.3% of its energy). Nothing else leaves within 371 fs. Once relaxed, atoms of the slab that have moved by over 1 Å: none. The furthest move is 0.68 Å. Bonds between its remaining atoms that are broken: 1 Hf–F. New ones: none. That is only a rearrangement, within 0.2 eV of the untouched slab's energy.", "the_trajectory_in_r²SCAN": {"fs": 371, "steps": 153, "the_projectile's_greatest_depth_Å": -0.36, "its_closest_approaches_Å": {"F": 1.75, "Hf": 1.96, "O": 2.18}, "what_came_clear": [{"what": "Br", "through": "the top", "clear_after_fs": 311, "kinetic_energy_far_away_eV": 1.57, "degrees_from_the_normal": 8, "turned_by_degrees": 172, "cost_of_the_rest_of_its_way_when_taken_out_eV": 0.05}], "greatest_kinetic_energy_of_one_of_the_slab's_atoms_eV": {"O": {"in_the_trajectory": 0.59, "from_a_head-on_collision_of_two_free_atoms": 13.9}, "Hf": {"in_the_trajectory": 3.86, "from_a_head-on_collision_of_two_free_atoms": 21.36}, "F": {"in_the_trajectory": 3.62, "from_a_head-on_collision_of_two_free_atoms": 15.52}}, "where_the_energy_is_at_the_end_eV": {"the_motion_of_all_that_left": 1.57, "the_motion_of_all_that_stayed": 8.24, "potential_energy": 7.59, "taken_up_by_friction": 8.08, "lost_by_the_total's_error": -0.48}, "some_steps": {"columns": ["fs", "the projectile's depth, Å", "its kinetic energy, eV", "its nearest atom, Å", "the slab's kinetic energy, eV", "the potential energy, eV"], "rows": [[1.2, -4.19, 25.05, "F 3.43", 0.0, -0.05], [9.3, -3.56, 25.06, "F 2.84", 0.0, -0.06], [17.4, -2.93, 24.73, "F 2.28", 0.01, 0.27], [25.6, -2.3, 22.22, "F 1.84", 0.37, 2.42], [34.7, -1.68, 17.43, "F 1.83", 3.55, 4.01], [45.1, -1.07, 11.82, "Hf 2.08", 3.71, 9.5], [52.5, -0.75, 6.51, "Hf 1.96", 7.05, 11.48], [60.7, -0.53, 4.58, "Hf 2.09", 9.85, 10.57], [120.3, -0.76, 1.54, "O 2.57", 8.33, 14.5], [182.3, -1.99, 1.52, "F 2.77", 9.2, 12.2], [215.3, -2.61, 1.53, "F 3.06", 9.22, 11.29], [281.3, -3.89, 1.65, "F 3.19", 9.24, 9.07], [323.3, null, null, null, 7.86, 9.19], [365.3, null, null, null, 8.29, 7.7]]}}, "the_hardest_collision": {"about": "The step with the greatest force on the projectile, before anything had left. Its potential energy counts from the slab at rest and the projectile far away, and is a single point in each method on r²SCAN's structures.", "fs": 52.5, "depth_Å": -0.75, "nearest_atom": "Hf", "distance_Å": 1.96, "r²SCAN_force_eV_per_Å": 24.2, "the_projectile's_kinetic_energy_eV": 6.51, "potential_energy_eV": {"r²SCAN": 11.48, "r²SCAN+rVV10": 11.17, "PBEsol": 10.38, "RPBE": 12.42}, "the_methods'_spread": "2.04 eV, which is 8% of the impact's energy", "potential_energy_in_tests_eV": {"r²SCAN with more k-points": 11.48}}, "afterwards": {"about": "The slab was relaxed in r²SCAN to forces of 0.06 eV/Å, which can leave a few tenths of an eV of strain. The lasting energy is that of this slab, and of each atom or group that was taken out, relaxed and at rest, over the untouched slab's and the free projectile's. The other methods' are single points on r²SCAN's structures.", "lasting_energy_eV (negative is downhill)": {"r²SCAN": -0.01, "r²SCAN+rVV10": 0.02, "PBEsol": 0.0, "RPBE": -0.18}, "methods_on_its_sign": "too near zero to tell"}, "starting_structure": {"about": "36 atoms at and beneath the first contact, relaxed in r²SCAN. All places are in Cartesian Å, with x and y from the aim, and z from the host's top. The line of flight crosses x = y = 0 at z = 3.78.", "cell": [[11.87, 0.0, 0.0], [-4.945, 11.033, 0.0], [0.0, 0.0, 24.8]], "r²SCAN_gap_on_these_k-points_eV": 5.22, "atoms": ["F -0.35 3.53 1.78", "F -1.01 -3.82 1.78", "F 1.84 -3.21 1.19", "F -3.76 0.47 1.19", "F 0.22 -1.12 0.96", "F 2.80 -0.61 0.89", "F -2.80 3.07 0.89", "F 1.07 1.84 0.64", "F -2.29 -2.15 0.33", "F 3.97 1.53 0.33", "Hf -0.69 3.01 0.00", "Hf -1.35 -4.34 0.00", "O -1.52 1.18 -0.09", "O 4.09 -2.50 -0.09", "Hf 1.99 -2.06 -0.30", "Hf -3.61 1.62 -0.29", "Hf -1.10 -0.69 -0.48", "F -0.04 -2.76 -0.73", "F 0.62 4.60 -0.72", "Hf 2.21 1.47 -0.98", "Hf -4.06 -2.20 -0.98", "F 0.90 -0.24 -1.08", "O -3.17 -0.35 -1.21", "O 3.09 3.33 -1.21", "O 3.35 -0.26 -1.43", "O -2.25 3.42 -1.43", "O 0.46 2.26 -1.71", "O -1.10 -1.10 -2.42", "O 1.71 -2.06 -2.73", "O 2.50 1.56 -3.08", "Hf -2.79 -0.16 -3.35", "O -1.51 1.39 -3.54", "Hf 2.99 -0.50 -3.55", "Hf 0.44 2.02 -3.77", "Hf -0.03 -2.00 -3.97", "O 0.94 -0.04 -4.25"]}, "run_times": ["r²SCAN relaxation in VASP (132 atoms): 1,731 s on 32 vCPUs (AMD EPYC).", "single points of a free atom or molecule in VASP, in several spin states (r²SCAN) (1 atoms): 69 s on 16 vCPUs (AMD EPYC).", "a leg of a r²SCAN trajectory in VASP, 5 runs (133 atoms): 4,400 to 7,962 s each on 32 vCPUs (AMD EPYC, Intel Xeon).", "single points in VASP (r²SCAN, r²SCAN+rVV10, PBEsol, RPBE), 3 runs (132 to 133 atoms): 383 to 1,278 s each on 32 vCPUs (AMD EPYC, Intel Xeon).", "single points of a free atom or molecule in VASP, in several spin states (r²SCAN, r²SCAN+rVV10, PBEsol, RPBE) (1 atoms): 70 s on 16 vCPUs (AMD EPYC).", "r²SCAN relaxation in VASP, after an impact (132 atoms): 3,904 s on 32 vCPUs (AMD EPYC).", "r²SCAN single point in VASP, with Bader's charges by critic2 (132 atoms): 262 s on 32 vCPUs (AMD EPYC).", "single point in VASP (r²SCAN), 2 runs (132 to 133 atoms): 633 to 2,107 s each on 32 vCPUs (AMD EPYC)."]}